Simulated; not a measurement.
{"property": "how strain changes a point defect's energies", "host": "polar Hf0.5Zr0.5O2 with its cations ordered", "formula": "HfZrO4", "defect": "Sr on a site of Hf paired with Ti on a site of Hf", "symbol": "Sr_Hf–Ti_Hf", "method": "Plane-wave PAW DFT, in a supercell of 144 sites with one k-point away from Γ, Gaussian smearing of 0.01 eV and no symmetry, at 0 K and without vibrations, dispersion or spin–orbit coupling. Each charge starts from its own lowest site, structure and spin, which a search of many sites, rebonded shapes and random moves had found in r²SCAN and HSE06, without strain and with an older build. HSE06 relaxed the atoms to 0.005 eV/Å without strain, and to 0.01 at each strain of the series. DD-r²SCAN and r²SCAN each moved the atoms again, without strain. Each method has its own lattice and elastic constants, and its cutoff's middle is 510 eV in HSE06, 570 eV in DD-r²SCAN and 570 eV in r²SCAN. DD-r²SCAN is a dielectric-dependent global hybrid on r²SCAN, whose 20.5% of exact exchange is the inverse of r²SCAN's optical permittivity. Each relaxed cell was searched for lower electronic states, with an open shell's net spin held. A strained one starts from the unstrained structure and magnetic order, so another form may come lower under strain. Dipoles come from the stress less the perfect supercell's, averaged over the defect's own symmetry. Charged formation energies have Kumagai and Oba's correction, with r²SCAN's static permittivity and its slope in the strain. Their dipoles take the band edge's own slope, in place of the program's estimated offset.", "known_error": "Against measurements, and as a share of their mean size, HSE06 missed the volumes of 12 dopants in Si, Ge, GaAs and diamond by 20% on average, the pressure shifts of 16 levels in Si, Ge, GaAs and InP by 19%, and the traceless dipoles of 6 defects in Si and diamond by 26%, with every clear sign right. Most of those levels' shifts are largely the band's own. No other host was checked, and so no oxide or nitride.", "definitions": "Strain and stress are positive in tension. The conventional cell's a lies along x and its b in the plane of x and y, and tensors are listed as xx, yy, zz, yz, xz and xy. The elastic dipole is minus the formation energy's slope in the strain, with the atoms' chemical potentials fixed. The relaxation volume is that energy's slope in the pressure, where 1 Å³ is 6.24 meV/GPa. It's the crystal's change of volume at a fixed number of sites. An atom's listed neighbours are only its nearest, and may leave out bonds that are over about a tenth longer. A charged defect's values depend on where its electrons go, and have the Fermi level tied to the valence band's top unless they name the conduction band. Where a strain splits either edge, dipoles and slopes take its mean, while the series takes the highest valence state and the lowest conduction one. Under biaxial strain the crystal is a film on the named plane with a free face, and under uniaxial stress a bar along the named direction with free sides, both by linear elasticity. The values hold only for the printed form and its copies under the host's symmetry. Any form on an unlike site or along an unlike bond wasn't strained, though it can lie close in energy and have slopes of the other sign.", "notes": ["At the charge -3: In the search this pair lay above its separated parts at every Fermi level, so it isn't bound, and would last only while they can't move.", "At the charge -4: In the search this pair lay above its separated parts at every Fermi level, so it isn't bound, and would last only while they can't move.", "By the search it can also take the charge 0 and +1, at which it wasn't strained.", "All the methods share a supercell and k-point that needn't have the host's symmetry. Where an unpaired electron has nearly equal orbitals to choose from, that can pick one or turn the dipole.", "At a biaxial strain of +2% in HSE06, the charge -4 may have changed its form, as an atom moved 0.55 Å."], "host_crystal": {"space_group": "Pc", "a_b_c_Å": {"HSE06": [5.256, 5.046, 5.072], "DD-r²SCAN": [5.242, 5.034, 5.059], "r²SCAN": [5.265, 5.051, 5.078]}, "β_in_HSE06_degrees": 90.2, "volume_per_atom_Å3": {"HSE06": 11.21, "DD-r²SCAN": 11.13, "r²SCAN": 11.25}, "bulk_modulus_GPa": {"HSE06": 215, "DD-r²SCAN": 227, "r²SCAN": 214}, "elastic_constants_in_HSE06_GPa": {"C11": 370, "C12": 141, "C13": 105, "C22": 415, "C23": 132, "C25": 3, "C33": 406, "C35": 3, "C44": 95, "C46": -2, "C55": 88, "C66": 130}, "band_gap_eV": {"HSE06": 5.63, "DD-r²SCAN": 6.36, "r²SCAN": 4.47}, "gap_under_pressure_meV_per_GPa": {"HSE06": 10.9, "DD-r²SCAN": 13.5, "r²SCAN": 13.0}, "dipole_to_add_per_unit_charge_for_the_conduction_band_in_HSE06_eV": [-0.3, 3.6, 4.3, 0.0, 0.6, 0.0]}, "states": [{"charge": -2, "net_spin_μB": 0, "structure_in_HSE06": {"point_group_within_0.1_Å": "1", "in_words": "One Sr has 7 O at 2.25 to 2.48 Å, and lies on a site of Hf, which in the perfect crystal has 7 neighbours at a mean 2.15 Å. One Ti has 1 O at 1.76 Å and 5 O at 1.94 to 2.23 Å, and lies 0.17 Å from a site of Hf, which in the perfect crystal has 7 neighbours at a mean 2.15 Å. The host's other largest moves are O by 0.39 Å, O by 0.36 Å and O by 0.31 Å.", "nearest_atoms_Å": ["Ti 1.40 -1.25 0.00", "Sr -1.40 1.24 0.00", "O 0.58 0.05 -0.86", "O 1.81 -0.33 1.67", "O 3.09 -0.38 -0.70", "O 2.26 -2.63 -1.26", "O -0.05 -2.28 1.11", "O 2.55 -2.70 1.24", "O -2.38 -0.54 -0.96", "O -2.87 2.47 1.32", "O -0.77 0.34 2.14", "O -0.14 2.79 -1.39", "O -0.03 2.79 1.33", "O -3.05 2.47 -1.39"]}, "Bader_charges_and_volumes_in_HSE06": "Sr +1.60 e and 14.0 Å³; Ti +2.40 e and 7.1 Å³; the perfect host's Hf +2.78 e and 9.7 Å³; the perfect host's O -1.38 e and 11.9 Å³; the perfect host's Zr +2.74 e and 9.8 Å³", "elastic_dipole_eV": {"HSE06": [12.2, 18.6, 18.8, 4.4, 3.1, 1.7], "DD-r²SCAN": [12.4, 19.1, 19.2, 4.4, 2.8, 1.7], "r²SCAN": [11.8, 18.4, 18.8, 3.9, 2.5, 1.6]}, "relaxation_volume_Å3": {"HSE06": 12.1, "DD-r²SCAN": 11.8, "r²SCAN": 12.0}, "relaxation_volume_with_the_Fermi_level_at_the_conduction_band_Å3": {"HSE06": 8.6, "DD-r²SCAN": 7.5, "r²SCAN": 7.9}, "slopes_of_the_formation_energy": {"meV_per_%_of_biaxial_strain": {"(0 0 1)": {"HSE06": -198, "DD-r²SCAN": -199, "r²SCAN": -189}}, "meV_per_%_of_strain_under_uniaxial_stress": {"[1 0 0]": {"HSE06": -38, "DD-r²SCAN": -33, "r²SCAN": -31}}}}, {"charge": -3, "net_spin_μB": 1, "structure_in_HSE06": {"point_group_within_0.04_Å": "1", "in_words": "One Sr has 7 O at 2.25 to 2.49 Å, and lies on a site of Hf, which in the perfect crystal has 7 neighbours at a mean 2.15 Å. One Ti has 1 O at 1.89 Å and 5 O at 2.06 to 2.20 Å, and lies 0.17 Å from a site of Hf, which in the perfect crystal has 7 neighbours at a mean 2.15 Å. The host's other largest moves are O by 0.40 Å and O by 0.30 Å. The largest moments, in μB, are 0.88 on Ti.", "nearest_atoms_Å": ["Sr -1.40 -1.25 -0.01", "Ti 1.40 1.25 0.01", "O 0.52 -0.14 -0.94", "O 3.12 0.36 -0.75", "O 1.82 0.32 1.80", "O 2.35 2.71 -1.32", "O 2.53 2.68 1.22", "O -0.13 2.31 1.17", "O -2.38 0.55 -0.94", "O -2.87 -2.47 1.33", "O -0.78 -0.35 2.15", "O -0.16 -2.83 -1.39", "O -0.03 -2.80 1.33", "O -3.06 -2.48 -1.39"]}, "Bader_charges_and_volumes_in_HSE06": "Sr +1.59 e and 14.0 Å³; Ti +2.07 e and 8.4 Å³", "elastic_dipole_eV": {"HSE06": [14.2, 25.0, 25.3, -4.1, 1.9, -2.4], "DD-r²SCAN": [15.4, 26.1, 26.3, -4.1, 1.7, -2.4], "r²SCAN": [14.5, 24.7, 25.3, -3.9, 1.7, -2.4]}, "relaxation_volume_Å3": {"HSE06": 15.6, "DD-r²SCAN": 15.8, "r²SCAN": 15.9}, "relaxation_volume_with_the_Fermi_level_at_the_conduction_band_Å3": {"HSE06": 10.4, "DD-r²SCAN": 9.3, "r²SCAN": 9.6}, "slopes_of_the_formation_energy": {"meV_per_%_of_biaxial_strain": {"(0 0 1)": {"HSE06": -244, "DD-r²SCAN": -257, "r²SCAN": -240}}, "meV_per_%_of_strain_under_uniaxial_stress": {"[1 0 0]": {"HSE06": -29, "DD-r²SCAN": -29, "r²SCAN": -28}}}}, {"charge": -4, "net_spin_μB": 2, "structure_in_HSE06": {"point_group_within_0.04_Å": "1", "in_words": "One Ti has 7 O at 2.13 to 2.37 Å, and lies on a site of Hf, which in the perfect crystal has 7 neighbours at a mean 2.15 Å. One Sr has 7 O at 2.29 to 2.49 Å, and lies 0.19 Å from a site of Hf, which in the perfect crystal has 7 neighbours at a mean 2.15 Å. The host's other largest moves are O by 0.70 Å, O by 0.39 Å, Zr by 0.33 Å and O by 0.33 Å. The largest moments, in μB, are 1.55 on Ti.", "nearest_atoms_Å": ["Ti -1.25 -1.30 -0.02", "Sr 1.25 1.30 0.02", "O -2.29 0.42 -0.70", "O -2.73 -2.25 1.25", "O 0.05 -0.12 -1.32", "O -0.66 -0.18 1.77", "O -0.15 -2.73 -1.36", "O -0.06 -2.71 1.27", "O -0.18 2.57 1.33", "O 3.20 0.33 -0.91", "O -2.91 -2.32 -1.36", "O 1.95 0.39 2.13", "O -0.35 2.61 -1.38", "O 2.66 2.87 1.33", "O 2.54 2.91 -1.38", "Zr -1.50 1.20 -2.37", "O -0.71 -0.18 -3.63"]}, "Bader_charges_and_volumes_in_HSE06": "Ti +1.68 e and 10.1 Å³; Sr +1.59 e and 14.1 Å³", "elastic_dipole_eV": {"HSE06": [14.9, 31.1, 37.1, 5.0, -1.9, 1.3], "DD-r²SCAN": [16.8, 33.2, 39.4, 5.2, -2.0, 1.2], "r²SCAN": [14.9, 29.7, 36.3, 5.1, -2.2, 1.3]}, "relaxation_volume_Å3": {"HSE06": 20.2, "DD-r²SCAN": 20.9, "r²SCAN": 19.9}, "relaxation_volume_with_the_Fermi_level_at_the_conduction_band_Å3": {"HSE06": 13.2, "DD-r²SCAN": 12.2, "r²SCAN": 11.6}, "slopes_of_the_formation_energy": {"meV_per_%_of_biaxial_strain": {"(0 0 1)": {"HSE06": -244, "DD-r²SCAN": -263, "r²SCAN": -227}}, "meV_per_%_of_strain_under_uniaxial_stress": {"[1 0 0]": {"HSE06": 2, "DD-r²SCAN": 1, "r²SCAN": 4}}}}], "levels": [{"transition": "(-2/-3)", "above_the_valence_band_eV": {"HSE06": 4.24, "DD-r²SCAN": 4.55, "r²SCAN": 3.77}, "growth_of_its_distance_from_the_valence_band_meV_per_GPa": {"HSE06": 22, "DD-r²SCAN": 25, "r²SCAN": 24}, "growth_of_its_distance_from_the_conduction_band_meV_per_GPa": {"HSE06": -11, "DD-r²SCAN": -11, "r²SCAN": -11}}, {"transition": "(-3/-4)", "notes": ["These charges' lowest forms are different centres, on unlike sites, along unlike axes or with their parts exchanged. So this level and its shifts hold only if the defect can move from one to the other."], "above_the_valence_band_eV": {"HSE06": 5.37, "DD-r²SCAN": 5.7, "r²SCAN": 4.47}, "growth_of_its_distance_from_the_valence_band_meV_per_GPa": {"HSE06": 28, "DD-r²SCAN": 32, "r²SCAN": 25}, "growth_of_its_distance_from_the_conduction_band_meV_per_GPa": {"HSE06": -17, "DD-r²SCAN": -18, "r²SCAN": -12}}], "agreement_of_the_methods": "Each of the defect's volumes and slopes has 3 methods. Of the 15 that aren't close to zero, they agree on every sign, and their range is a median 11% of the largest size. They agree on the order of the charges' volumes.", "series_in_HSE06": {"hydrostatic_pressure": {"volume_change_%": [-1.5, 0.0, 1.5], "pressure_GPa": [3.38, 0.0, -3.06], "band_gap_eV": [5.668, 5.627, 5.598], "charge_-2": {"change_in_formation_energy_meV": [236, 0, -244], "mean_distance_from_Sr_to_its_7_nearest_O_Å": [2.386, 2.402, 2.419], "mean_distance_from_Ti_to_its_2_nearest_O_Å": [1.862, 1.851, 1.848]}, "charge_-3": {"change_in_formation_energy_meV": [316, 0, -307], "mean_distance_from_Sr_to_its_7_nearest_O_Å": [2.383, 2.399, 2.415], "mean_distance_from_Ti_to_its_3_nearest_O_Å": [2.017, 2.01, 2.008]}, "charge_-4": {"change_in_formation_energy_meV": [411, 0, -393], "mean_distance_from_Ti_to_its_7_nearest_O_Å": [2.201, 2.219, 2.237], "mean_distance_from_Sr_to_its_7_nearest_O_Å": [2.395, 2.409, 2.424]}, "(-2/-3)_above_the_valence_band_eV": [4.322, 4.242, 4.178], "(-3/-4)_between_different_centres_above_the_valence_band_eV": [5.46, 5.365, 5.28]}, "biaxial_strain_on_(0 0 1)": {"strain_%": [-2.0, -1.0, 0.0, 1.0, 2.0], "stress_GPa": [-10.21, -4.89, 0.0, 4.36, 8.01], "volume_change_per_unit_strain": 1.42, "band_gap_eV": [5.648, 5.638, 5.627, 5.625, 5.643], "rise_of_the_valence_top_beyond_its_mean_slope_meV": [0, -1, 0, -4, -19], "charge_-2": {"change_in_formation_energy_meV": [297, 174, 0, -207, -425], "mean_distance_from_Sr_to_its_7_nearest_O_Å": [2.376, 2.388, 2.402, 2.417, 2.433], "mean_distance_from_Ti_to_its_2_nearest_O_Å": [1.886, 1.867, 1.851, 1.845, 1.845]}, "charge_-3": {"change_in_formation_energy_meV": [400, 222, 0, -244, -474], "mean_distance_from_Sr_to_its_7_nearest_O_Å": [2.375, 2.386, 2.399, 2.413, 2.428], "mean_distance_from_Ti_to_its_3_nearest_O_Å": [2.028, 2.026, 2.01, 2.008, 2.01]}, "charge_-4": {"change_in_formation_energy_meV": [388, 221, 0, -240, -458], "mean_distance_from_Ti_to_its_7_nearest_O_Å": [2.187, 2.203, 2.219, 2.235, 2.254], "mean_distance_from_Sr_to_its_7_nearest_O_Å": [2.394, 2.401, 2.409, 2.419, 2.425]}, "(-2/-3)_above_the_valence_band_eV": [4.345, 4.29, 4.242, 4.205, 4.193], "(-3/-4)_between_different_centres_above_the_valence_band_eV": [5.353, 5.364, 5.365, 5.369, 5.382]}, "uniaxial_stress_along_[1 0 0]": {"strain_%": [-1.0, 0.0, 1.0], "stress_GPa": [-3.24, 0.0, 2.98], "volume_change_per_unit_strain": 0.55, "band_gap_eV": [5.607, 5.627, 5.648], "charge_-2": {"change_in_formation_energy_meV": [30, 0, -45], "mean_distance_from_Sr_to_its_7_nearest_O_Å": [2.396, 2.402, 2.408], "mean_distance_from_Ti_to_its_2_nearest_O_Å": [1.858, 1.851, 1.848]}, "charge_-3": {"change_in_formation_energy_meV": [14, 0, -32], "mean_distance_from_Sr_to_its_7_nearest_O_Å": [2.394, 2.399, 2.405], "mean_distance_from_Ti_to_its_3_nearest_O_Å": [2.031, 2.01, 2.006]}, "charge_-4": {"change_in_formation_energy_meV": [-8, 0, -3], "mean_distance_from_Ti_to_its_7_nearest_O_Å": [2.214, 2.219, 2.224], "mean_distance_from_Sr_to_its_7_nearest_O_Å": [2.404, 2.409, 2.415]}, "(-2/-3)_above_the_valence_band_eV": [4.226, 4.242, 4.254], "(-3/-4)_between_different_centres_above_the_valence_band_eV": [5.344, 5.365, 5.395]}}, "run_times": ["HSE06 relaxation and search for lower states of the perfect supercell, in the DFT code (144 atoms): 38 s on one H100.", "HSE06 relaxation and search for lower states, in the DFT code, 3 runs (144 atoms): 40 to 69 s each on one H100.", "HSE06 relaxations and searches for lower states under strain of the perfect supercell, in the DFT code, 2 runs (144 atoms): 71 to 140 s each on one H200.", "HSE06 relaxations and searches for lower states under strain of the perfect supercell, in the DFT code (144 atoms): 72 s on one H100.", "HSE06 relaxations and searches for lower states under strain, in the DFT code, 3 runs (144 atoms): 261 to 440 s each on one H100.", "DD-r²SCAN relaxation and search for lower states of the perfect supercell, in the DFT code (144 atoms): 51 s on one H100.", "DD-r²SCAN relaxation and search for lower states, in the DFT code, 3 runs (144 atoms): 55 to 76 s each on one H100.", "r²SCAN relaxation and search for lower states of the perfect supercell, in the DFT code (144 atoms): 185 s on 8 vCPUs (AMD EPYC).", "r²SCAN relaxation and search for lower states, in the DFT code, 3 runs (144 atoms): 356 to 646 s each on 8 vCPUs (AMD EPYC 9755)."]}